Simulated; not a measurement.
{"series": "Ordered monolayers: R = 11-aminoundecyl; bare RuAl(110); 3.99 molecules per nm²", "what_changes": "the head", "about": "These values are gathered from the members' own records, and the series may have further members that aren't given here. A pair of members is compared in the methods that have both. The methods disagree on it if two put it in opposite orders, each by more than any stated margin, and it's otherwise too close to tell if one is within that margin. Signs are counted likewise. A percentage is null where the mean size is within the margin. Agreement between methods doesn't show that they're right.", "quantities": [{"quantity": "the energy of the equation, per molecule, in eV", "methods_and_checks": ["Plane-wave PAW DFT in VASP 6.6.1, at 0 K with no vibrations. rev-vdW-DF2 relaxed the structures, and r²SCAN+rVV10, optB88-vdW and BEEF-vdW are single points on those. These calculations missed our marks against measured monolayers, as their changes of work function are off by 69 to 87%, mostly too negative, and their energies are unchecked. A second, harder search of 55 random layers found a packing over 0.1 eV lower for 3 of them, by up to 0.3 eV (16%). It moved their changes of work function, which depend strongly on the packing, by about 0.14 eV (12%) on average, and by up to 1.6 eV."], "members": [{"member": "R–COOH → RCOO* + ½ H₂", "rev-vdW-DF2": -2.32, "r²SCAN+rVV10": -2.35, "optB88-vdW": -2.83, "BEEF-vdW": -1.94}, {"member": "R–PO(OH)₂ → RPO₃H* + ½ H₂", "rev-vdW-DF2": -2.83, "r²SCAN+rVV10": -2.93, "optB88-vdW": -3.36, "BEEF-vdW": -2.19}, {"member": "R–SH → RS* + ½ H₂", "rev-vdW-DF2": -3.15, "r²SCAN+rVV10": -3.29, "optB88-vdW": -3.44, "BEEF-vdW": -2.55}], "agreement": {"margin": 0.1, "all methods": {"on_each_member's_sign": {"agree": 3, "disagree": 0}, "on_each_pair's_order": {"agree": 2, "disagree": 0, "too_close_to_tell": 1}}, "r²SCAN+rVV10 against rev-vdW-DF2": {"on_each_member's_sign": {"agree": 3, "disagree": 0}, "on_each_pair's_order": {"agree": 3, "disagree": 0}, "mean_difference": -0.09, "mean_absolute_difference_as_percent_of_the_mean_size": 3.3, "mean_absolute_difference_in_changes_between_members_as_percent_of_their_mean_size": 13.3}, "optB88-vdW against rev-vdW-DF2": {"on_each_member's_sign": {"agree": 3, "disagree": 0}, "on_each_pair's_order": {"agree": 2, "disagree": 0, "too_close_to_tell": 1}, "mean_difference": -0.443, "mean_absolute_difference_as_percent_of_the_mean_size": 16.0, "mean_absolute_difference_in_changes_between_members_as_percent_of_their_mean_size": 28.9}, "BEEF-vdW against rev-vdW-DF2": {"on_each_member's_sign": {"agree": 3, "disagree": 0}, "on_each_pair's_order": {"agree": 3, "disagree": 0}, "mean_difference": 0.54, "mean_absolute_difference_as_percent_of_the_mean_size": 19.5, "mean_absolute_difference_in_changes_between_members_as_percent_of_their_mean_size": 31.3}}}, {"quantity": "the change of work function, in eV", "methods_and_checks": ["Plane-wave PAW DFT in VASP 6.6.1, at 0 K with no vibrations. rev-vdW-DF2 relaxed the structures, and r²SCAN+rVV10, optB88-vdW and BEEF-vdW are single points on those. These calculations missed our marks against measured monolayers, as their changes of work function are off by 69 to 87%, mostly too negative, and their energies are unchecked. A second, harder search of 55 random layers found a packing over 0.1 eV lower for 3 of them, by up to 0.3 eV (16%). It moved their changes of work function, which depend strongly on the packing, by about 0.14 eV (12%) on average, and by up to 1.6 eV."], "members": [{"member": "R–COOH → RCOO* + ½ H₂", "rev-vdW-DF2": -2.25, "r²SCAN+rVV10": -2.31, "optB88-vdW": -2.21, "BEEF-vdW": -2.11}, {"member": "R–PO(OH)₂ → RPO₃H* + ½ H₂", "rev-vdW-DF2": -2.04, "r²SCAN+rVV10": -2.05, "optB88-vdW": -2.0, "BEEF-vdW": -1.89}, {"member": "R–SH → RS* + ½ H₂", "rev-vdW-DF2": -0.44, "r²SCAN+rVV10": -0.46, "optB88-vdW": -0.4, "BEEF-vdW": -0.33}], "agreement": {"margin": 0.3, "all methods": {"on_each_member's_sign": {"agree": 3, "disagree": 0}, "on_each_pair's_order": {"agree": 2, "disagree": 0, "too_close_to_tell": 1}}, "r²SCAN+rVV10 against rev-vdW-DF2": {"on_each_member's_sign": {"agree": 3, "disagree": 0}, "on_each_pair's_order": {"agree": 2, "disagree": 0, "too_close_to_tell": 1}, "mean_difference": -0.03, "mean_absolute_difference_as_percent_of_the_mean_size": 1.9, "mean_absolute_difference_in_changes_between_members_as_percent_of_their_mean_size": 2.8}, "optB88-vdW against rev-vdW-DF2": {"on_each_member's_sign": {"agree": 3, "disagree": 0}, "on_each_pair's_order": {"agree": 2, "disagree": 0, "too_close_to_tell": 1}, "mean_difference": 0.04, "mean_absolute_difference_as_percent_of_the_mean_size": 2.5, "mean_absolute_difference_in_changes_between_members_as_percent_of_their_mean_size": 0.0}, "BEEF-vdW against rev-vdW-DF2": {"on_each_member's_sign": {"agree": 3, "disagree": 0}, "on_each_pair's_order": {"agree": 2, "disagree": 0, "too_close_to_tell": 1}, "mean_difference": 0.133, "mean_absolute_difference_as_percent_of_the_mean_size": 8.5, "mean_absolute_difference_in_changes_between_members_as_percent_of_their_mean_size": 2.2}}}]}